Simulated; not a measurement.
{"material": "Pn-3m SiC₂N₄(100) on P4/nmm BaHfN₂(001)", "family": "junctions of semiconductors and insulators", "design": {"substrate": "BaHfN2", "film": "SiC2N4", "fit": 1}, "method": "One abrupt interface between two stoichiometric slabs in vacuum, at 0 K, with the film strained to the substrate. Indices are on the axes of each space group's standard setting. Each crystal was relaxed beforehand in r²SCAN+rVV10 in VASP. The learned potential PET-MAD ranked its faces and endings, and with D3 chose the arrangement, and but for magnetic metals and some other magnets set the film's thinning and inner displacements and each slab's far face, which DFT holds as they are. r²SCAN+rVV10 in our DFT code (PAW, 480 eV, dipole correction) relaxed up to 6 Å on each side of the interface, and the same atoms of each slab alone, for up to three pairs of endings. The values are those of the pair with the highest work of separation less the cost of its two cuts, which is the potential's less what the bare slabs gain in DFT. That pair's bare film is then compared, by its shape, with a table, made once beforehand, of the substrates that this library's calculations relaxed for the same cut of its face. Here the most like of them lies clearly above the lowest in a cell that tiles this one, of those with no more paired anions. So the film is also started from that lowest slab, strained to fit, and relaxed and run in the same way as the search's. It ends 0.46 J/m² lower, so the work of separation, the film's bare levels and the dipole are that film's. The field that carries the film's band edges to the interface in the joined cell is still fitted with the search's own film. Band edges are those of the unstrained bulk crystals in HSE06, plus any spin–orbit shift, lined up by the atoms' potentials in each slab's middle, and followed to the interface along any field there. The spin–orbit shifts of BaHfN₂ are from r²SCAN in VASP.", "check_against_measurements": {"summary": "The valence offsets were compared with published measurements on 103 pairs, whatever face was measured, and the conduction offsets on 40, many of them derived from measured gaps. They were 0.91 and 0.93 eV off (root mean square). Half of the valence offsets were within 0.38 eV, but 19 missed by over 1 eV, and the worst by 3.9 eV. Sorted afterwards, those with a face that is said to be made neutral by a partly filled plane, or with a warning of a field, did no better than predicting no change, and those with a gap of over 6 eV were about 1.2 eV off. The work and the dipole are unchecked. About a fifth of the library was added after this comparison: most of its magnets, ordered alloys and semimetals, every crystal of over 24 atoms, and those with Pr, Nd or a noble gas.", "properties": {"valence offset": {"bar": "missed, with a mean error in a change of 0.92 eV, against a bar of 0.35 and 1.76 for predicting no change", "least_change_taken_as_resolved": "0.95 eV"}, "conduction offset": {"bar": "missed, with a mean error in a change of 0.70 eV, against a bar of 0.35 and 1.42 for predicting no change", "least_change_taken_as_resolved": "0.95 eV"}}}, "warnings": ["Nothing tests how far the two crystals would react in time, or whether this interface could be grown. Other faces, endings or oxygen contents can give very different values."], "caution": "Some of these results are doubtful; see the notes after them.", "substrate": {"formula": "BaHfN2", "space_group": "P4/nmm", "lattice_lengths_A": [4.123, 4.123, 8.356], "face": "(001)", "cells_in_the_ending": 1, "outer_planes_before_relaxing": "BaN, Hf at 2.2 Å, N₂ at 2.9 Å", "on_the_relaxed_bare_face": "each element's outermost atom lies at a depth of 0.0 Å for Ba, 0.3 Å for N and 2.2 Å for Hf", "hse06_gap_eV": 2.14, "r2scan_rvv10_gap_without_spin_orbit_coupling_eV": 1.6, "spin_orbit_coupling_included": true, "bare_ionisation_energy_eV": 2.52, "bare_electron_affinity_eV": 0.38}, "film": {"formula": "SiC2N4", "space_group": "Pn-3m", "lattice_lengths_A": [6.639, 6.639, 6.639], "face": "(100)", "cells_in_the_ending": 1, "outer_planes_before_relaxing": "N, C at 0.7 Å, N at 1.4 Å, Si at 2.4 Å (the cut goes through a plane of N₂, and leaves it partly filled, with N)", "on_the_relaxed_bare_face": "each element's outermost atom lies at a depth of 0.0 Å for N, 0.0 Å for C and 0.9 Å for Si", "note": "The lattice lengths are the unstrained crystal's, and the bare levels the strained film's.", "hse06_gap_eV": 5.56, "r2scan_rvv10_gap_without_spin_orbit_coupling_eV": 4.79, "spin_orbit_coupling_included": false, "bare_ionisation_energy_eV": 7.51, "bare_electron_affinity_eV": 1.95}, "fit": "2 cells of SiC₂N₄(100) on 5 of BaHfN₂(001), with [01-1] along [120], in 85.0 Å² and 204 atoms; the film is strained by −1.8% and −1.8% in the plane and −1.2% along its normal", "values": {"valence_offset_eV": null, "conduction_offset_eV": null, "work_of_separation_J_per_m2": null, "shortest_distance_across_A": 2.84, "interface_dipole_eV": null, "alignment": null}, "standard_errors": {}, "definitions": {"valence_offset_eV": "The film's valence edge less the substrate's.", "conduction_offset_eV": "The film's conduction edge less the substrate's.", "work_of_separation_J_per_m2": "The energy to part the interface into two relaxed slabs, with the film still strained.", "shortest_distance_across_A": "The shortest distance between an atom of the substrate and one of the film.", "interface_dipole_eV": "How far joining raises the film's levels against the substrate's, from where a common vacuum level puts them."}, "search": ["BaHfN₂ ends, before relaxing and in one cell of its face, in BaN, Hf at 2.2 Å, N₂ at 2.9 Å", "SiC₂N₄ ends, before relaxing and in one cell of its face, in N, C at 0.7 Å, N at 1.4 Å, Si at 2.4 Å (the cut goes through a plane of N₂, and leaves it partly filled, with N)"], "other_endings": [], "bonding": "shortest distance across 2.84 Å (N–Ba, the film's atom first); contacts within 1.17 times their covalent radii and 0.7 Å of both atoms' shortest: N–Ba 7.1 per nm² at 2.84–3.05 Å, C–Ba 1.2 per nm² at 3.00 Å", "structure": {"cell_A": [[4.123, 8.246, 0.0], [-8.246, 4.123, 0.0], [0.0, 0.0, 56.0]], "symbols": "Ba N Hf N N Hf N Ba Ba N Hf N N Hf N Ba Ba N Hf N N Hf N Ba Ba N Hf N N Hf N Ba Ba N Hf N N Hf N Ba Ba N Hf N N Hf N Ba Ba N Hf N N Hf N Ba Ba N Hf N N Hf N Ba Ba N Hf N N Hf N Ba Ba N Hf N N Hf N Ba Ba N Hf N N Hf N Ba Ba N Hf N N Hf N Ba Ba N Hf N N Hf N Ba Ba N Hf N N Hf N Ba Ba N Hf N N Hf N Ba N C N Si N N C C N N Si N N C C N N Si N N C C N N Si N N C C N N Si N N C C N N Si N C N N C N Si N N C C N N Si N N C C N N Si N N C C N N Si N N C C N N Si N N C C N N Si N C N", "substrate_atoms": 120, "positions_from_the_learned_potential_A": [[-4.12, 6.18, 6.58], [-2.07, 4.12, 6.93], [-2.06, 4.12, 8.9], [-4.12, 4.12, 9.62], [-2.06, 6.18, 9.62], [-4.12, 6.18, 10.33], [-4.12, 6.18, 12.31], [-2.06, 4.12, 12.52], [-4.12, 6.18, 15.06], [-2.06, 4.12, 15.27], [-2.06, 4.12, 17.25], [-4.12, 4.12, 17.97], [-2.06, 6.18, 17.97], [-4.12, 6.18, 18.68], [-4.12, 6.18, 20.66], [-2.06, 4.12, 20.88], [-4.12, 6.18, 23.41], [-2.06, 4.12, 23.63], [-2.04, 4.11, 25.61], [-4.12, 4.11, 26.21], [-2.03, 6.18, 26.27], [-4.11, 6.15, 26.98], [-3.99, 6.09, 28.89], [-2.14, 4.22, 29.61], [-4.12, 10.3, 6.58], [-2.07, 8.24, 6.93], [-2.06, 8.24, 8.9], [-4.12, 8.24, 9.62], [-2.06, 10.3, 9.62], [-4.12, 10.31, 10.33], [-4.12, 10.31, 12.31], [-2.06, 8.25, 12.52], [-4.12, 10.31, 15.06], [-2.06, 8.25, 15.27], [-2.06, 8.25, 17.25], [-4.12, 8.25, 17.97], [-2.06, 10.31, 17.97], [-4.12, 10.31, 18.68], [-4.12, 10.31, 20.66], [-2.06, 8.25, 20.88], [-4.12, 10.31, 23.41], [-2.06, 8.25, 23.63], [-2.05, 8.25, 25.62], [-4.11, 8.25, 26.29], [-2.07, 10.3, 26.34], [-4.15, 10.3, 27.06], [-4.18, 10.24, 28.99], [-2.18, 8.22, 29.32], [0.0, 2.06, 6.58], [-6.19, 4.12, 6.93], [-6.18, 4.12, 8.9], [-4.12, 12.37, 9.62], [-6.18, 6.18, 9.62], [0.0, 2.06, 10.33], [-0.0, 2.06, 12.31], [-6.18, 4.12, 12.52], [-0.0, 2.06, 15.06], [-6.18, 4.12, 15.27], [-6.18, 4.12, 17.25], [0.0, 0.0, 17.97], [-6.18, 6.18, 17.97], [-0.0, 2.06, 18.68], [-0.0, 2.06, 20.66], [-6.18, 4.12, 20.88], [-0.0, 2.06, 23.41], [-6.18, 4.12, 23.63], [-6.19, 4.11, 25.62], [4.11, 8.24, 26.31], [-6.19, 6.17, 26.28], [0.01, 2.05, 27.06], [0.03, 2.04, 28.99], [-6.16, 4.19, 29.64], [0.0, 6.18, 6.58], [2.05, 4.12, 6.93], [-6.18, 8.24, 8.9], [0.0, 4.12, 9.62], [2.06, 6.18, 9.62], [0.0, 6.18, 10.33], [0.0, 6.18, 12.31], [2.06, 4.12, 12.52], [0.0, 6.18, 15.06], [2.06, 4.12, 15.27], [2.06, 4.12, 17.25], [-0.0, 4.12, 17.97], [2.06, 6.18, 17.97], [0.0, 6.18, 18.68], [0.0, 6.18, 20.66], [2.06, 4.12, 20.88], [0.0, 6.18, 23.41], [2.06, 4.12, 23.63], [-6.18, 8.24, 25.62], [0.02, 4.12, 26.3], [2.06, 6.18, 26.28], [0.02, 6.17, 27.06], [0.02, 6.14, 29.01], [2.03, 4.12, 29.63], [0.0, 10.3, 6.58], [2.05, 8.24, 6.93], [2.06, 8.24, 8.9], [0.0, 8.24, 9.62], [-2.06, 2.06, 9.62], [0.0, 10.31, 10.33], [-4.12, 2.06, 12.31], [2.06, 8.25, 12.52], [-4.12, 2.06, 15.06], [2.06, 8.25, 15.27], [2.06, 8.25, 17.25], [-0.0, 8.25, 17.97], [-2.06, 2.06, 17.97], [-4.12, 2.06, 18.68], [-4.12, 2.06, 20.66], [2.06, 8.25, 20.88], [-4.12, 2.06, 23.41], [2.06, 8.25, 23.63], [2.06, 8.25, 25.62], [0.01, 8.25, 26.34], [-2.04, 2.06, 26.29], [-4.11, 2.09, 27.05], [-4.08, 2.2, 28.97], [2.07, 8.28, 29.57], [-4.86, 10.59, 49.42], [-3.74, 10.73, 49.13], [-2.48, 10.83, 48.77], [-6.1, 3.83, 47.87], [-4.74, 3.87, 46.96], [-7.03, 5.18, 47.65], [-3.61, 3.59, 46.62], [0.69, 1.86, 46.91], [-2.51, 3.37, 46.22], [0.18, 2.69, 46.21], [-1.18, 3.02, 45.25], [-2.9, 10.57, 44.34], [-3.56, 7.82, 44.34], [-2.21, 11.26, 43.64], [-4.28, 7.15, 43.63], [-5.63, 3.71, 42.95], [-4.99, 6.47, 42.92], [-5.3, 5.08, 42.0], [-3.93, 4.73, 41.06], [-6.68, 5.4, 41.06], [-3.24, 4.04, 40.36], [0.9, 2.0, 40.35], [-2.57, 3.33, 39.65], [0.22, 2.7, 39.65], [-1.17, 3.01, 38.72], [-2.9, 10.57, 37.78], [-3.56, 7.82, 37.79], [-2.21, 11.26, 37.08], [-4.28, 7.15, 37.08], [-5.63, 3.71, 36.39], [-4.99, 6.47, 36.36], [-5.54, 5.16, 35.48], [-4.36, 4.8, 34.28], [-7.02, 5.59, 34.72], [-3.63, 3.95, 33.84], [0.28, 1.34, 33.96], [-2.84, 3.15, 33.34], [-0.69, 1.25, 33.19], [-2.42, 1.52, 33.42], [-3.55, 7.43, 31.8], [-4.61, 6.73, 31.77], [-5.63, 6.16, 31.63], [-2.8, 4.4, 49.42], [-1.68, 4.55, 49.13], [-0.42, 4.64, 48.77], [0.08, 5.89, 47.87], [1.44, 5.93, 46.96], [-0.84, 7.24, 47.65], [2.57, 5.65, 46.62], [-1.37, 8.04, 46.91], [-4.58, 9.56, 46.22], [-1.88, 8.88, 46.21], [-3.24, 9.2, 45.25], [-0.84, 4.38, 44.34], [-1.5, 1.64, 44.34], [-0.15, 5.08, 43.64], [1.91, 9.21, 43.63], [0.56, 5.77, 42.95], [1.2, 8.54, 42.92], [0.88, 7.14, 42.0], [2.26, 6.8, 41.06], [-0.49, 7.46, 41.06], [2.94, 6.1, 40.36], [-1.16, 8.18, 40.35], [-4.63, 9.51, 39.65], [-1.84, 8.88, 39.65], [-3.23, 9.2, 38.72], [-0.84, 4.38, 37.78], [-1.5, 1.64, 37.79], [-0.15, 5.08, 37.08], [1.91, 9.21, 37.08], [0.56, 5.77, 36.39], [1.2, 8.54, 36.36], [0.93, 7.12, 35.48], [2.21, 6.75, 34.42], [-0.43, 7.37, 34.51], [3.02, 6.16, 33.72], [-1.5, 7.89, 34.49], [-4.51, 9.69, 32.94], [-2.58, 8.45, 34.39], [-3.14, 8.7, 32.79], [0.69, 9.12, 32.06], [-0.51, 9.24, 32.02], [-1.74, 9.45, 32.0]], "relaxed_positions_A": [[-4.12, 6.18, 6.58], [-2.07, 4.12, 6.93], [-2.06, 4.12, 8.9], [-4.12, 4.12, 9.62], [-2.06, 6.18, 9.62], [-4.12, 6.18, 10.33], [-4.12, 6.18, 12.31], [-2.06, 4.12, 12.52], [-4.12, 6.18, 15.06], [-2.06, 4.12, 15.27], [-2.06, 4.12, 17.25], [-4.12, 4.12, 17.97], [-2.06, 6.18, 17.97], [-4.12, 6.18, 18.68], [-4.12, 6.18, 20.66], [-2.06, 4.12, 20.88], [-4.12, 6.18, 23.41], [-2.06, 4.12, 23.63], [-2.05, 4.12, 25.62], [-4.11, 4.11, 26.23], [-2.05, 6.19, 26.28], [-4.12, 6.15, 27.01], [-4.06, 6.05, 28.94], [-2.11, 4.13, 29.64], [-4.12, 10.3, 6.58], [-2.07, 8.24, 6.93], [-2.06, 8.24, 8.9], [-4.12, 8.24, 9.62], [-2.06, 10.3, 9.62], [-4.12, 10.31, 10.33], [-4.12, 10.31, 12.31], [-2.06, 8.25, 12.52], [-4.12, 10.31, 15.06], [-2.06, 8.25, 15.27], [-2.06, 8.25, 17.25], [-4.12, 8.25, 17.97], [-2.06, 10.31, 17.97], [-4.12, 10.31, 18.68], [-4.12, 10.31, 20.66], [-2.06, 8.25, 20.88], [-4.12, 10.31, 23.41], [-2.06, 8.25, 23.63], [-2.06, 8.25, 25.63], [-4.12, 8.25, 26.33], [-2.06, 10.31, 26.32], [-4.14, 10.33, 27.04], [-4.19, 10.31, 29.0], [-2.14, 8.26, 29.36], [0.0, 2.06, 6.58], [-6.19, 4.12, 6.93], [-6.18, 4.12, 8.9], [-4.12, 12.37, 9.62], [-6.18, 6.18, 9.62], [0.0, 2.06, 10.33], [0.0, 2.06, 12.31], [-6.18, 4.12, 12.52], [0.0, 2.06, 15.06], [-6.18, 4.12, 15.27], [-6.18, 4.12, 17.25], [0.0, 0.0, 17.97], [-6.18, 6.18, 17.97], [0.0, 2.06, 18.68], [0.0, 2.06, 20.66], [-6.18, 4.12, 20.88], [0.0, 2.06, 23.41], [-6.18, 4.12, 23.63], [-6.19, 4.12, 25.62], [4.11, 8.25, 26.27], [-6.19, 6.17, 26.29], [-0.0, 2.05, 27.04], [0.0, 2.02, 28.99], [-6.2, 4.37, 29.78], [0.0, 6.18, 6.58], [2.05, 4.12, 6.93], [-6.18, 8.24, 8.9], [0.0, 4.12, 9.62], [2.06, 6.18, 9.62], [0.0, 6.18, 10.33], [0.0, 6.18, 12.31], [2.06, 4.12, 12.52], [0.0, 6.18, 15.06], [2.06, 4.12, 15.27], [2.06, 4.12, 17.25], [0.0, 4.12, 17.97], [2.06, 6.18, 17.97], [0.0, 6.18, 18.68], [0.0, 6.18, 20.66], [2.06, 4.12, 20.88], [0.0, 6.18, 23.41], [2.06, 4.12, 23.63], [-6.18, 8.24, 25.63], [0.02, 4.12, 26.31], [2.06, 6.18, 26.29], [0.0, 6.18, 27.05], [0.02, 6.17, 29.01], [2.03, 4.2, 29.49], [0.0, 10.3, 6.58], [2.05, 8.24, 6.93], [2.06, 8.24, 8.9], [0.0, 8.24, 9.62], [-2.06, 2.06, 9.62], [0.0, 10.31, 10.33], [-4.12, 2.06, 12.31], [2.06, 8.25, 12.52], [-4.12, 2.06, 15.06], [2.06, 8.25, 15.27], [2.06, 8.25, 17.25], [0.0, 8.25, 17.97], [-2.06, 2.06, 17.97], [-4.12, 2.06, 18.68], [-4.12, 2.06, 20.66], [2.06, 8.25, 20.88], [-4.12, 2.06, 23.41], [2.06, 8.25, 23.63], [2.05, 8.25, 25.62], [-0.0, 8.25, 26.32], [-2.06, 2.06, 26.27], [-4.1, 2.08, 27.04], [-4.0, 2.08, 28.99], [2.04, 8.34, 29.62], [-4.86, 10.14, 49.0], [-3.74, 10.29, 48.71], [-2.48, 10.38, 48.36], [-6.1, 3.38, 47.46], [-4.74, 3.42, 46.54], [-7.03, 4.73, 47.23], [-3.61, 3.14, 46.21], [0.69, 1.41, 46.49], [-2.51, 2.93, 45.81], [0.18, 2.24, 45.8], [-1.18, 2.57, 44.83], [-2.9, 10.12, 43.92], [-3.56, 7.37, 43.93], [-2.21, 10.82, 43.23], [-4.28, 6.7, 43.22], [-5.63, 3.26, 42.53], [-4.99, 6.03, 42.5], [-5.3, 4.63, 41.58], [-3.93, 4.29, 40.64], [-6.68, 4.95, 40.65], [-3.24, 3.59, 39.95], [0.9, 1.55, 39.94], [-2.56, 2.88, 39.23], [0.22, 2.25, 39.24], [-1.17, 2.57, 38.31], [-2.9, 10.12, 37.36], [-3.56, 7.37, 37.37], [-2.21, 10.82, 36.67], [-4.28, 6.7, 36.66], [-5.63, 3.26, 35.97], [-4.99, 6.03, 35.95], [-5.53, 4.7, 35.05], [-4.4, 4.47, 33.81], [-7.03, 5.05, 34.35], [-3.44, 4.07, 33.22], [0.31, 1.15, 33.6], [-2.47, 3.58, 32.63], [-0.65, 1.35, 32.87], [-2.26, 1.9, 33.37], [-3.65, 7.83, 31.73], [-4.7, 7.11, 31.78], [-5.69, 6.48, 31.69], [-2.8, 3.95, 49.0], [-1.67, 4.1, 48.71], [-0.41, 4.19, 48.36], [0.08, 5.44, 47.46], [1.44, 5.48, 46.54], [-0.84, 6.79, 47.23], [2.57, 5.2, 46.21], [-1.37, 7.6, 46.49], [-4.57, 9.11, 45.81], [-1.88, 8.43, 45.8], [-3.24, 8.75, 44.83], [-0.84, 3.94, 43.92], [-1.5, 1.19, 43.93], [-0.15, 4.63, 43.23], [1.91, 8.76, 43.22], [0.56, 5.33, 42.53], [1.2, 8.09, 42.5], [0.88, 6.69, 41.58], [2.26, 6.35, 40.64], [-0.49, 7.01, 40.65], [2.94, 5.65, 39.95], [-1.16, 7.73, 39.94], [-4.63, 9.07, 39.23], [-1.84, 8.43, 39.24], [-3.23, 8.75, 38.31], [-0.84, 3.94, 37.36], [-1.5, 1.19, 37.37], [-0.15, 4.63, 36.67], [1.91, 8.76, 36.66], [0.56, 5.33, 35.97], [1.2, 8.09, 35.95], [0.73, 6.73, 35.07], [1.84, 6.46, 33.82], [-0.79, 7.01, 34.4], [2.96, 6.33, 33.4], [-1.72, 7.78, 34.37], [-4.19, 10.37, 32.87], [-2.69, 8.52, 34.29], [-3.09, 9.08, 32.71], [0.74, 9.3, 32.18], [-0.45, 9.47, 32.06], [-1.66, 9.66, 31.92]], "largest_force_eV_per_A": 0.06}, "notes_on_the_results": {"warnings": ["SiC₂N₄'s bare levels, and so the dipole, are those of its partly filled plane, and may be far from a real surface's. So may the line-up, where the crystals hardly bond.", "The joined cell has next to no gap in r²SCAN, so the offsets depend on how the states there are filled.", "The joined cell has rearranged, moving an atom of N in SiC₂N₄ by 4.1 Å, and another search could end elsewhere.", "Alone, the slab of SiC₂N₄ has rearranged, moving an atom of N by 3.5 Å. Its bare levels are that slab's, and the work is measured against it.", "The joined cell is the search's own, and wasn't started again from the lower bare film, so it may not be the lowest. A lower one would have a higher work, and could have another line-up and dipole.", "The comparison with measurements had each search's own bare slabs and joined cell, so it doesn't test a work that is found this way."], "why_null": "Values of valence_offset_eV, conduction_offset_eV, work_of_separation_J_per_m2, interface_dipole_eV and alignment that aren't known to be sound are left out."}, "run_times": ["structure search with the learned potential PET-MAD and D3 (204 atoms): 769 s on 16 vCPUs (AMD EPYC).", "r²SCAN+rVV10 potentials and edges of a bulk crystal in our DFT code, 2 runs (8 to 14 atoms): 5 to 6 s each on 16 vCPUs (AMD EPYC).", "HSE06 band edges of a bulk crystal in our DFT code, 2 runs (8 to 14 atoms): 7 to 8 s each on 16 vCPUs (AMD EPYC, Intel Xeon).", "r²SCAN+rVV10 relaxation of a slab in our DFT code, 3 runs (84 to 204 atoms): 186 to 1,426 s each on 16 vCPUs (Intel Xeon).", "r²SCAN+rVV10 single point of a slab in our DFT code, 3 runs (84 to 204 atoms): 30 to 280 s each on 16 vCPUs (AMD EPYC, Intel Xeon).", "r²SCAN+rVV10 relaxation of the film that starts from the table's slab in our DFT code (84 atoms): 221 s on 16 vCPUs (Intel Xeon).", "r²SCAN+rVV10 single point of the film that starts from the table's slab in our DFT code (84 atoms): 42 s on 16 vCPUs (Intel Xeon).", "HSE06 band edges of BaHfN₂, at listed points and over the zone, in our DFT code (8 atoms): 14 s on 16 vCPUs (AMD EPYC).", "HSE06 band edges of SiC₂N₄, at listed points and over the zone, in our DFT code (14 atoms): 13 s on 16 vCPUs (AMD EPYC)."]}